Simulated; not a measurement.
{"material": "P-3m1 Ag₂F(10-10) on R3m BaTiO₃(11-20)", "family": "metals on semiconductors and insulators", "design": {"substrate": "BaTiO3 R3m", "film": "Ag2F", "fit": 1}, "method": "One abrupt interface between two stoichiometric slabs in vacuum, at 0 K, with the film strained to the substrate. Indices are on the axes of each space group's standard setting. Each crystal was relaxed beforehand in r²SCAN+rVV10 in VASP. The learned potential PET-MAD ranked its faces and endings, and with D3 chose the arrangement, and but for magnetic metals and some other magnets set the film's thinning and inner displacements and each slab's far face, which DFT holds as they are. r²SCAN+rVV10 in our DFT code (PAW, 480 eV, dipole correction) relaxed up to 6 Å on each side of the interface, and the same atoms of each slab alone, for up to three pairs of endings. The values are those of the pair with the highest work of separation less the cost of its two cuts, which is the potential's less what the bare slabs gain in DFT. Band edges are those of the unstrained bulk crystals in HSE06, plus any spin–orbit shift from r²SCAN in VASP, lined up by the atoms' potentials in each slab's middle, and followed to the interface along any field there.", "check_against_measurements": {"summary": "The barriers were compared with published measurements on 249 pairs, whatever face was measured and with a pair's two barriers related by its measured gap, and were 0.45 eV off for electrons and 0.53 for holes (root mean square), with the largest misses on wide gaps. Their differences between two substrates under one metal beat predicting none, though for electrons only narrowly without the gaps of over 5 eV, but those between two metals on one substrate didn't: they were 0.44 eV off against 0.38, though 70% of those measured at 0.2 eV or more had the right sign. The works were compared with those of 62 pairs, mostly from liquid drops on ceramics or glass and then raised by 28% (the median by which the solid metals' calculated surface energies exceed their liquids' measured surface tensions), and were 0.76 J/m² too high on average, most of all on nitrides, SiC and diamond, and their differences were worse than predicting none (1.04 against 0.54 J/m²). The dipole is unchecked. Where two metals' barriers were calculated to differ by 0.65 eV or more, the measured difference was typically a third of that, so a ranking of metals is the calculation's, and may not hold in real contacts. The 25 electron barriers that were calculated at 0.6 eV or less, with 1.5 eV or more for holes, were 0.5 eV too low on average. About a fifth of the library was added after this comparison: most of its magnets, ordered alloys and semimetals, every crystal of over 24 atoms, and those with Pr, Nd or a noble gas. Eleven electron barriers with those metals, seven of them Cr's, were then 0.77 eV off, or 0.43 without Cr on BN, which was 2.2 eV too low. Three more were stopped unfinished.", "properties": {"electron barrier": {"bar": "missed, with an error in a change of substrate of 0.63 eV, against a bar of 0.40 and 1.31 for predicting no change", "least_change_taken_as_resolved": "0.65 eV"}, "hole barrier": {"bar": "missed, with an error in a change of substrate of 0.80 eV, against a bar of 0.40 and 1.71 for predicting no change", "least_change_taken_as_resolved": "0.8 eV"}}, "failed": {"a barrier's change between two metals on one substrate": "an error of 0.44 eV, against a bar of 0.40 and 0.38 for predicting no change", "work of separation": "an error in a change of 1.04 J/m², against a bar of 0.45 and 0.54 for predicting no change"}}, "known_limit": "Against measurements of liquid metals on crystals with a gap, this method's works of separation did worse than predicting no change. They are those of ideal, clean faces, and can be many times the measured ones, above all on diamond, SiC and nitrides.", "warnings": ["Nothing tests how far the two crystals would react in time, or whether this interface could be grown. Other faces, endings or oxygen contents can give very different values."], "caution": "Some of these results are doubtful; see the notes after them.", "substrate": {"formula": "BaTiO3", "space_group": "R3m", "lattice_lengths_A": [5.654, 5.654, 6.944], "face": "(11-20)", "cells_in_the_ending": 1, "outer_planes_before_relaxing": "O, BaTiO at 1.4 Å, O₂ at 2.8 Å (the cut goes through a plane of O₂, and leaves it partly filled, with O)", "on_the_relaxed_bare_face": "each element's outermost atom lies at a depth of 0.0 Å for O, 1.0 Å for Ba and 1.2 Å for Ti", "hse06_gap_eV": 3.67, "r2scan_rvv10_gap_without_spin_orbit_coupling_eV": 2.6, "spin_orbit_coupling_included": true, "bare_ionisation_energy_eV": 7.01, "bare_electron_affinity_eV": 3.35}, "film": {"formula": "Ag2F", "space_group": "P-3m1", "lattice_lengths_A": [2.97, 2.97, 5.714], "face": "(10-10)", "cells_in_the_ending": 1, "outer_planes_before_relaxing": "Ag, F at 0.9 Å, Ag at 1.7 Å, Ag at 2.6 Å", "on_the_relaxed_bare_face": "each element's outermost atom lies at a depth of 0.0 Å for F and 0.2 Å for Ag", "note": "The lattice lengths are the unstrained crystal's, and the bare levels the strained film's.", "bare_work_function_eV": 4.92}, "fit": "4 cells of Ag₂F(10-10) on 3 of BaTiO₃(11-20), with [0001] along [1-102], in 68.0 Å² and 165 atoms; the film is strained by +1.1% and −0.9% in the plane and +0.2% along its normal", "values": {"electron_barrier_eV": 1.77, "hole_barrier_eV": 1.89, "work_of_separation_J_per_m2": 1.57, "shortest_distance_across_A": 2.08, "interface_dipole_eV": -0.2}, "standard_errors": {}, "definitions": {"electron_barrier_eV": "The substrate's conduction edge less the Fermi level.", "hole_barrier_eV": "The Fermi level less the substrate's valence edge.", "work_of_separation_J_per_m2": "The energy to part the interface into two relaxed slabs, with the film still strained.", "shortest_distance_across_A": "The shortest distance between an atom of the substrate and one of the film.", "interface_dipole_eV": "How far joining raises the film's levels against the substrate's, from where a common vacuum level puts them."}, "search": ["the learned potential PET-MAD, with D3's dispersion, relaxed 32 placings, and has a work of separation of 1.61 J/m² for this one", "BaTiO₃ ends, before relaxing and in one cell of its face, in O, BaTiO at 1.4 Å, O₂ at 2.8 Å (the cut goes through a plane of O₂, and leaves it partly filled, with O)", "Ag₂F ends, before relaxing and in one cell of its face, in Ag, F at 0.9 Å, Ag at 1.7 Å, Ag at 2.6 Å"], "other_endings": [], "bonding": "shortest distance across 2.08 Å (F–Ti, the film's atom first); contacts within 1.17 times their covalent radii and 0.7 Å of both atoms' shortest: F–Ti 2.9 per nm² at 2.08 Å, Ag–O 7.4 per nm² at 2.18–2.39 Å, F–Ba 8.8 per nm² at 2.64–2.75 Å", "structure": {"cell_A": [[0.015, 5.664, 0.0], [-12.005, 0.0, 0.0], [0.0, 0.0, 46.08]], "symbols": "O Ba Ti O O O Ba Ti O O O Ba Ti O O O Ba Ti O O O Ba Ti O O O Ba Ti O O O Ba Ti O O O Ba Ti O O O Ba Ti O O O Ba Ti O O O Ba Ti O O O Ba Ti O O O Ba Ti O O O Ba Ti O O O Ba Ti O O O Ba Ti O O O Ba Ti O O O Ba Ti O O O Ba Ti O O O Ba Ti O O O Ba Ti O O Ag F Ag Ag F Ag Ag F Ag Ag F Ag Ag F Ag Ag F Ag Ag F Ag Ag F Ag Ag F Ag Ag F Ag Ag F Ag Ag F Ag Ag F Ag Ag F Ag Ag F Ag Ag F Ag Ag F Ag Ag F Ag Ag F Ag Ag F Ag", "substrate_atoms": 105, "positions_from_the_learned_potential_A": [[-6.03, 4.23, 6.79], [-4.01, 5.64, 7.82], [-6.0, 3.03, 8.04], [-4.04, 2.67, 7.96], [-6.03, 4.16, 9.45], [-6.05, 1.24, 9.3], [-4.0, 2.82, 10.82], [-5.95, 0.08, 10.76], [-4.06, 5.61, 10.77], [-6.04, 1.34, 12.18], [-6.03, 4.17, 12.22], [-3.99, 5.66, 13.61], [-5.96, 2.89, 13.61], [-4.06, 2.77, 13.61], [-6.03, 4.17, 15.01], [-6.04, 1.34, 15.05], [-4.0, 2.83, 16.44], [-5.96, 0.05, 16.44], [-4.05, 5.6, 16.44], [-6.04, 1.34, 17.84], [-6.03, 4.17, 17.87], [-3.99, 5.66, 19.27], [-5.96, 2.89, 19.27], [-4.06, 2.77, 19.27], [-6.03, 4.17, 20.63], [-6.05, 1.36, 20.73], [-3.97, 2.84, 22.07], [-5.95, 0.1, 22.14], [-4.08, 5.63, 22.1], [-6.07, 1.27, 23.62], [-6.04, 4.18, 23.42], [-3.95, 0.01, 25.19], [-5.95, 3.0, 24.75], [-4.1, 2.73, 24.89], [-6.07, 4.13, 26.16], [-2.03, 4.23, 6.79], [-0.0, 5.64, 7.82], [-2.0, 3.03, 8.04], [-0.04, 2.67, 7.96], [-2.03, 4.16, 9.45], [-2.04, 1.24, 9.3], [0.0, 2.82, 10.82], [-1.94, 0.08, 10.76], [-0.06, 5.61, 10.77], [-2.04, 1.34, 12.18], [-2.03, 4.17, 12.22], [0.01, 5.66, 13.61], [-1.95, 2.89, 13.61], [-0.06, 2.77, 13.61], [-2.03, 4.17, 15.01], [-2.04, 1.34, 15.05], [0.0, 2.83, 16.44], [-1.96, 0.05, 16.44], [-0.05, 5.6, 16.44], [-2.04, 1.34, 17.84], [-2.03, 4.17, 17.87], [0.01, 5.66, 19.27], [-1.95, 2.89, 19.27], [-0.06, 2.77, 19.27], [-2.04, 4.15, 20.64], [-2.04, 1.33, 20.69], [-11.99, 2.83, 22.06], [-1.95, 0.07, 22.13], [-0.07, 5.6, 22.12], [-2.07, 1.31, 23.49], [-2.07, 4.19, 23.49], [-0.01, 0.03, 25.01], [-1.91, 2.92, 24.86], [-0.06, 2.75, 24.77], [-1.95, 4.1, 26.24], [-10.03, 4.23, 6.79], [-8.01, 5.64, 7.82], [-10.0, 3.03, 8.04], [-8.04, 2.67, 7.96], [-10.03, 4.16, 9.45], [-10.05, 1.24, 9.3], [-8.0, 2.82, 10.82], [-9.95, 0.08, 10.76], [-8.06, 5.61, 10.77], [-10.04, 1.34, 12.18], [-10.04, 4.17, 12.22], [-7.99, 5.66, 13.61], [-9.96, 2.89, 13.61], [-8.06, 2.77, 13.61], [-10.04, 4.17, 15.01], [-10.04, 1.34, 15.05], [-8.0, 2.83, 16.44], [-9.97, 0.05, 16.44], [-8.06, 5.6, 16.44], [-10.04, 1.34, 17.84], [-10.04, 4.17, 17.87], [-7.99, 5.66, 19.27], [-9.96, 2.89, 19.27], [-8.06, 2.77, 19.27], [-10.03, 4.15, 20.64], [-10.04, 1.33, 20.69], [-8.02, 2.84, 22.07], [-9.93, 0.07, 22.13], [-8.06, 5.61, 22.09], [-10.04, 1.31, 23.49], [-10.01, 4.19, 23.49], [-8.08, 0.01, 25.23], [-9.95, 2.92, 24.86], [-8.06, 2.73, 24.89], [-10.16, 4.1, 26.23], [-3.1, 0.61, 39.12], [-1.6, 2.37, 39.29], [-3.09, 3.75, 38.1], [-4.6, 0.05, 36.82], [-3.1, 1.91, 36.34], [-1.59, 3.43, 35.26], [-3.09, 5.63, 34.38], [-1.6, 1.71, 33.52], [-3.08, 3.4, 32.67], [-4.6, 5.58, 31.81], [-3.06, 1.56, 30.79], [-1.59, 3.38, 30.04], [-3.08, 5.47, 29.13], [-4.55, 0.97, 27.68], [-3.24, 3.07, 27.79], [-0.1, 0.61, 39.12], [-10.6, 2.37, 39.29], [-0.08, 3.75, 38.1], [-1.6, 0.05, 36.82], [-0.1, 1.91, 36.34], [-10.6, 3.43, 35.26], [-0.09, 5.63, 34.38], [-10.6, 1.71, 33.52], [-0.1, 3.42, 32.68], [-1.61, 5.58, 31.82], [-0.11, 1.68, 30.88], [-10.64, 3.39, 30.08], [-0.11, 5.65, 29.28], [-1.95, 1.39, 26.24], [-0.07, 3.5, 27.62], [-9.1, 0.61, 39.12], [-7.6, 2.37, 39.29], [-9.09, 3.75, 38.1], [-10.6, 0.05, 36.82], [-9.1, 1.91, 36.34], [-7.59, 3.43, 35.26], [-9.09, 5.63, 34.38], [-7.6, 1.71, 33.52], [-9.12, 3.41, 32.68], [-10.6, 5.59, 31.83], [-9.14, 1.57, 30.81], [-7.61, 3.32, 30.24], [-9.13, 5.48, 29.17], [-10.13, 1.4, 26.24], [-8.99, 3.07, 27.86], [-6.1, 0.61, 39.12], [-4.6, 2.37, 39.29], [-6.09, 3.75, 38.1], [-7.6, 0.05, 36.82], [-6.1, 1.91, 36.34], [-4.59, 3.43, 35.26], [-6.09, 5.63, 34.38], [-4.6, 1.71, 33.52], [-6.1, 3.4, 32.68], [-7.6, 5.59, 31.82], [-6.1, 1.48, 30.72], [-4.58, 3.31, 30.22], [-6.09, 5.34, 29.08], [-7.65, 0.96, 27.75], [-6.11, 2.85, 27.94]], "relaxed_positions_A": [[-6.03, 4.23, 6.79], [-4.01, 5.64, 7.82], [-6.0, 3.03, 8.04], [-4.04, 2.67, 7.96], [-6.03, 4.16, 9.45], [-6.05, 1.24, 9.3], [-4.0, 2.82, 10.82], [-5.95, 0.08, 10.76], [-4.06, 5.61, 10.77], [-6.04, 1.34, 12.18], [-6.03, 4.17, 12.22], [-3.99, 5.66, 13.61], [-5.96, 2.89, 13.61], [-4.06, 2.77, 13.61], [-6.03, 4.17, 15.01], [-6.04, 1.34, 15.05], [-4.0, 2.83, 16.44], [-5.96, 0.05, 16.44], [-4.05, 5.6, 16.44], [-6.04, 1.34, 17.84], [-6.03, 4.17, 17.87], [-3.99, 5.66, 19.27], [-5.96, 2.89, 19.27], [-4.06, 2.77, 19.27], [-6.03, 4.17, 20.65], [-6.05, 1.36, 20.75], [-3.97, 2.83, 22.07], [-5.95, 0.08, 22.13], [-4.08, 5.62, 22.11], [-6.07, 1.26, 23.63], [-6.03, 4.17, 23.43], [-3.95, -0.01, 25.17], [-5.96, 2.98, 24.76], [-4.1, 2.72, 24.92], [-6.07, 4.15, 26.16], [-2.03, 4.23, 6.79], [-0.0, 5.64, 7.82], [-2.0, 3.03, 8.04], [-0.04, 2.67, 7.96], [-2.03, 4.16, 9.45], [-2.04, 1.24, 9.3], [0.0, 2.82, 10.82], [-1.94, 0.08, 10.76], [-0.06, 5.61, 10.77], [-2.04, 1.34, 12.18], [-2.03, 4.17, 12.22], [0.01, 5.66, 13.61], [-1.95, 2.89, 13.61], [-0.06, 2.77, 13.61], [-2.03, 4.17, 15.01], [-2.04, 1.34, 15.05], [0.0, 2.83, 16.44], [-1.96, 0.05, 16.44], [-0.05, 5.6, 16.44], [-2.04, 1.34, 17.84], [-2.03, 4.17, 17.87], [0.01, 5.66, 19.27], [-1.95, 2.89, 19.27], [-0.06, 2.77, 19.27], [-2.04, 4.16, 20.66], [-2.04, 1.33, 20.71], [-11.99, 2.83, 22.06], [-1.95, 0.06, 22.12], [-0.07, 5.6, 22.12], [-2.07, 1.31, 23.5], [-2.07, 4.18, 23.51], [-0.01, 0.01, 25.0], [-1.91, 2.9, 24.85], [-0.06, 2.74, 24.78], [-1.93, 4.09, 26.25], [-10.03, 4.23, 6.79], [-8.01, 5.64, 7.82], [-10.0, 3.03, 8.04], [-8.04, 2.67, 7.96], [-10.03, 4.16, 9.45], [-10.05, 1.24, 9.3], [-8.0, 2.82, 10.82], [-9.95, 0.08, 10.76], [-8.06, 5.61, 10.77], [-10.04, 1.34, 12.18], [-10.04, 4.17, 12.22], [-7.99, 5.66, 13.61], [-9.96, 2.89, 13.61], [-8.06, 2.77, 13.61], [-10.04, 4.17, 15.01], [-10.04, 1.34, 15.05], [-8.0, 2.83, 16.44], [-9.97, 0.05, 16.44], [-8.06, 5.6, 16.44], [-10.04, 1.34, 17.84], [-10.04, 4.17, 17.87], [-7.99, 5.66, 19.27], [-9.96, 2.89, 19.27], [-8.06, 2.77, 19.27], [-10.03, 4.16, 20.66], [-10.04, 1.33, 20.71], [-8.02, 2.83, 22.07], [-9.93, 0.06, 22.11], [-8.06, 5.61, 22.1], [-10.04, 1.31, 23.5], [-10.01, 4.18, 23.5], [-8.08, -0.01, 25.19], [-9.96, 2.9, 24.85], [-8.06, 2.73, 24.91], [-10.18, 4.08, 26.24], [-3.09, 0.58, 39.06], [-1.59, 2.34, 39.23], [-3.08, 3.72, 38.04], [-4.6, 0.02, 36.76], [-3.1, 1.88, 36.28], [-1.59, 3.4, 35.2], [-3.09, 5.6, 34.32], [-1.6, 1.67, 33.46], [-3.08, 3.38, 32.62], [-4.58, 5.55, 31.75], [-3.05, 1.54, 30.77], [-1.59, 3.34, 29.99], [-3.06, 5.45, 29.09], [-4.53, 0.96, 27.67], [-3.27, 3.06, 27.73], [-0.09, 0.58, 39.06], [-10.6, 2.34, 39.23], [-0.08, 3.72, 38.04], [-1.6, 0.02, 36.76], [-0.09, 1.88, 36.28], [-10.59, 3.4, 35.2], [-0.09, 5.6, 34.32], [-10.6, 1.67, 33.46], [-0.09, 3.4, 32.62], [-1.6, 5.54, 31.76], [-0.1, 1.63, 30.8], [-10.62, 3.35, 30.02], [-0.1, 5.57, 29.24], [-1.95, 1.38, 26.27], [-0.06, 3.43, 27.55], [-9.1, 0.58, 39.06], [-7.6, 2.34, 39.23], [-9.08, 3.72, 38.04], [-10.6, 0.02, 36.76], [-9.1, 1.88, 36.28], [-7.59, 3.4, 35.2], [-9.09, 5.6, 34.32], [-7.6, 1.67, 33.46], [-9.11, 3.39, 32.63], [-10.59, 5.55, 31.77], [-9.15, 1.55, 30.79], [-7.6, 3.3, 30.19], [-9.13, 5.45, 29.11], [-10.14, 1.38, 26.26], [-8.95, 3.04, 27.8], [-6.09, 0.58, 39.06], [-4.59, 2.34, 39.23], [-6.08, 3.72, 38.04], [-7.6, 0.02, 36.76], [-6.1, 1.88, 36.28], [-4.59, 3.4, 35.2], [-6.09, 5.6, 34.32], [-4.6, 1.67, 33.46], [-6.09, 3.39, 32.64], [-7.59, 5.56, 31.76], [-6.1, 1.47, 30.79], [-4.58, 3.3, 30.17], [-6.08, 5.33, 29.03], [-7.65, 0.95, 27.71], [-6.11, 2.82, 27.89]], "largest_force_eV_per_A": 0.046}, "notes_on_the_results": {"warnings": ["BaTiO₃'s bare levels, and so the dipole, are those of its partly filled plane, and may be far from a real surface's. So may the line-up, where the crystals hardly bond.", "The joined cell has rearranged, moving an atom of F in Ag₂F by 2.1 Å, and another search could end elsewhere.", "The crystals have begun to react or mix, and the values include that. These atoms have lost at least half of their shortest bonds to their own crystal, and are bonded to the other: 2 F of Ag₂F (from Ag to Ti)."]}, "run_times": ["structure search with the learned potential PET-MAD and D3 (165 atoms): 449 s on 16 vCPUs (AMD EPYC).", "r²SCAN+rVV10 potentials and edges of a bulk crystal in our DFT code (5 atoms): 8 s on 16 vCPUs (Intel Xeon).", "HSE06 band edges of a bulk crystal in our DFT code (5 atoms): 6 s on 16 vCPUs (AMD EPYC).", "r²SCAN+rVV10 relaxation of a slab in our DFT code, 3 runs (60 to 165 atoms): 89 to 1,196 s each on 16 vCPUs (Intel Xeon).", "r²SCAN+rVV10 single point of a slab in our DFT code (165 atoms): 537 s on 60 vCPUs (Intel Xeon).", "r²SCAN+rVV10 single point of a slab in our DFT code, 2 runs (60 to 105 atoms): 103 to 238 s each on 16 vCPUs (Intel Xeon)."]}